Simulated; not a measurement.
{"material": "F-43m ScPtSb(110) on P2₁/c As₂Se₃(010)", "family": "junctions of semiconductors and insulators", "design": {"substrate": "As2Se3", "film": "ScPtSb", "fit": 1}, "method": "One abrupt interface between two stoichiometric slabs in vacuum, at 0 K, with the film strained to the substrate. Indices are on the axes of each space group's standard setting. Each crystal was relaxed beforehand in r²SCAN+rVV10 in VASP. The learned potential PET-MAD ranked its faces and endings, and with D3 chose the arrangement, and but for magnetic metals and some other magnets set the film's thinning and inner displacements and each slab's far face, which DFT holds as they are. r²SCAN+rVV10 in our DFT code (PAW, 480 eV, dipole correction) relaxed up to 6 Å on each side of the interface, and the same atoms of each slab alone, for up to three pairs of endings. The values are those of the pair with the highest work of separation less the cost of its two cuts, which is the potential's less what the bare slabs gain in DFT. Band edges are those of the unstrained bulk crystals in HSE06, plus any spin–orbit shift from r²SCAN in VASP, lined up by the atoms' potentials in each slab's middle, and followed to the interface along any field there.", "check_against_measurements": {"summary": "The valence offsets were compared with published measurements on 103 pairs, whatever face was measured, and the conduction offsets on 40, many of them derived from measured gaps. They were 0.91 and 0.93 eV off (root mean square). Half of the valence offsets were within 0.38 eV, but 19 missed by over 1 eV, and the worst by 3.9 eV. Sorted afterwards, those with a face that is said to be made neutral by a partly filled plane, or with a warning of a field, did no better than predicting no change, and those with a gap of over 6 eV were about 1.2 eV off. The work and the dipole are unchecked. About a fifth of the library was added after this comparison: most of its magnets, ordered alloys and semimetals, every crystal of over 24 atoms, and those with Pr, Nd or a noble gas.", "properties": {"valence offset": {"bar": "missed, with a mean error in a change of 0.92 eV, against a bar of 0.35 and 1.76 for predicting no change", "least_change_taken_as_resolved": "0.95 eV"}, "conduction offset": {"bar": "missed, with a mean error in a change of 0.70 eV, against a bar of 0.35 and 1.42 for predicting no change", "least_change_taken_as_resolved": "0.95 eV"}}}, "known_limit": "Our DFT code often warns that a k-mesh, which is shifted off Γ, lacks the crystal's symmetry. For 107 bulk crystals with that warning, the HSE06 gaps were within 0.1 eV of VASP's. Its effect on the slabs is untested.", "warnings": ["Nothing tests how far the two crystals would react in time, or whether this interface could be grown. Other faces, endings or oxygen contents can give very different values."], "caution": "Some of these results are doubtful; see the notes after them.", "substrate": {"formula": "As2Se3", "space_group": "P2_1/c", "lattice_lengths_A": [4.306, 9.982, 12.828], "face": "(010)", "cells_in_the_ending": 1, "outer_planes_before_relaxing": "Se₂, As₂Se at 1.0 Å, As₂Se at 2.2 Å, Se₂ at 3.0 Å", "on_the_relaxed_bare_face": "each element's outermost atom lies at a depth of 0.0 Å for Se and 0.8 Å for As", "hse06_gap_eV": 1.96, "r2scan_rvv10_gap_without_spin_orbit_coupling_eV": 1.47, "spin_orbit_coupling_included": true, "bare_ionisation_energy_eV": 5.66, "bare_electron_affinity_eV": 3.69}, "film": {"formula": "ScPtSb", "space_group": "F-43m", "lattice_lengths_A": [6.338, 6.338, 6.338], "face": "(110)", "cells_in_the_ending": 1, "outer_planes_before_relaxing": "ScPtSb, ScPtSb at 2.2 Å", "on_the_relaxed_bare_face": "each element's outermost atom lies at a depth of 0.0 Å for Sb, 0.3 Å for Sc and 0.4 Å for Pt", "note": "The lattice lengths are the unstrained crystal's, and the bare levels the strained film's.", "hse06_gap_eV": 0.78, "r2scan_rvv10_gap_without_spin_orbit_coupling_eV": 0.75, "spin_orbit_coupling_included": true, "bare_ionisation_energy_eV": 3.94, "bare_electron_affinity_eV": 3.17}, "fit": "2 cells of ScPtSb(110) on 1 of As₂Se₃(010), with [1-10] along [100], in 52.2 Å² and 110 atoms; the film is strained by −3.7% and −4.6% in the plane and +3.6% along its normal", "values": {"valence_offset_eV": 1.29, "conduction_offset_eV": 0.11, "work_of_separation_J_per_m2": 0.97, "shortest_distance_across_A": 2.57, "interface_dipole_eV": -0.42, "alignment": "between types I and II, as the two conduction edges are nearly level"}, "standard_errors": {}, "definitions": {"valence_offset_eV": "The film's valence edge less the substrate's.", "conduction_offset_eV": "The film's conduction edge less the substrate's.", "work_of_separation_J_per_m2": "The energy to part the interface into two relaxed slabs, with the film still strained.", "shortest_distance_across_A": "The shortest distance between an atom of the substrate and one of the film.", "interface_dipole_eV": "How far joining raises the film's levels against the substrate's, from where a common vacuum level puts them."}, "search": ["the learned potential PET-MAD, with D3's dispersion, relaxed 32 placings, and has a work of separation of 1.01 J/m² for this one", "As₂Se₃ ends, before relaxing and in one cell of its face, in Se₂, As₂Se at 1.0 Å, As₂Se at 2.2 Å, Se₂ at 3.0 Å", "ScPtSb ends, before relaxing and in one cell of its face, in ScPtSb, ScPtSb at 2.2 Å"], "other_endings": [], "bonding": "shortest distance across 2.57 Å (Pt–Se, the film's atom first); contacts within 1.17 times their covalent radii and 0.7 Å of both atoms' shortest: Pt–Se 3.8 per nm² at 2.57–2.79 Å, Sc–Se 7.7 per nm² at 2.75–3.18 Å, Sc–As 3.8 per nm² at 3.21–3.36 Å", "structure": {"cell_A": [[4.306, 0.0, 0.0], [-0.109, 12.122, 0.0], [0.0, 0.0, 60.48]], "symbols": "Se Se As As Se Se As As Se Se Se Se As As Se Se As As Se Se Se Se As As Se Se As As Se Se Se Se As As Se Se As As Se Se Se Se As As Se Se As As Se Se Sc Pt Sb Sc Pt Sb Sc Pt Sb Sc Pt Sb Sc Pt Sb Sc Pt Sb Sc Pt Sb Sc Pt Sb Sc Pt Sb Sc Pt Sb Sc Pt Sb Sc Pt Sb Sc Pt Sb Sc Pt Sb Sc Pt Sb Sc Pt Sb Sc Pt Sb Sc Pt Sb Sc Pt Sb Sc Pt Sb", "substrate_atoms": 50, "positions_from_the_learned_potential_A": [[2.31, 10.37, 7.0], [2.38, 4.96, 7.15], [3.85, 12.05, 7.85], [3.94, 3.3, 7.99], [0.33, 7.64, 8.05], [2.53, 1.57, 8.99], [1.75, 9.35, 9.08], [1.75, 6.02, 9.2], [0.17, 11.0, 9.9], [0.22, 4.33, 10.08], [4.12, 7.92, 11.98], [4.18, 1.18, 12.27], [2.62, 6.2, 12.83], [2.61, 2.86, 13.05], [1.81, 10.65, 13.09], [4.01, 4.59, 14.05], [0.4, 8.92, 14.1], [0.52, 0.13, 14.32], [1.97, 7.25, 14.88], [2.02, 1.86, 15.17], [2.17, 10.26, 16.97], [2.23, 4.88, 17.26], [3.68, 11.99, 17.82], [3.8, 3.2, 18.04], [0.18, 7.53, 18.08], [2.39, 1.47, 19.05], [1.59, 9.26, 19.09], [1.58, 5.93, 19.31], [0.02, 10.94, 19.87], [0.07, 4.2, 20.16], [4.12, 7.92, 21.96], [4.18, 1.18, 22.25], [2.62, 6.2, 22.81], [2.61, 2.86, 23.03], [1.81, 10.65, 23.08], [4.01, 4.59, 24.04], [0.4, 8.92, 24.08], [0.52, 0.13, 24.3], [1.97, 7.25, 24.86], [2.02, 1.86, 25.15], [2.08, 10.25, 27.01], [2.35, 4.95, 27.37], [3.63, 11.81, 27.59], [3.81, 3.11, 27.96], [0.14, 7.48, 28.71], [2.36, 1.47, 28.82], [1.34, 9.24, 29.97], [1.8, 5.93, 29.51], [0.01, 11.2, 29.96], [0.25, 4.08, 30.25], [0.9, 1.35, 53.2], [2.95, 11.9, 53.1], [0.8, 10.33, 53.48], [2.98, 10.51, 50.95], [0.89, 2.92, 50.95], [3.04, 1.37, 50.94], [0.9, 1.43, 48.63], [2.95, 12.01, 48.63], [0.81, 10.45, 48.63], [2.97, 10.53, 46.31], [0.88, 2.92, 46.31], [3.04, 1.36, 46.31], [0.9, 1.43, 43.99], [2.95, 12.01, 43.99], [0.81, 10.45, 43.99], [2.97, 10.53, 41.67], [0.88, 2.92, 41.67], [3.04, 1.36, 41.67], [0.9, 1.43, 39.35], [2.95, 12.01, 39.35], [0.81, 10.45, 39.35], [2.97, 10.52, 37.04], [0.87, 2.92, 37.04], [3.04, 1.35, 37.03], [0.88, 1.45, 34.69], [2.95, 12.01, 34.72], [0.81, 10.46, 34.7], [3.05, 10.57, 32.28], [0.8, 2.96, 32.49], [2.95, 1.34, 32.35], [0.84, 7.41, 53.2], [3.0, 5.84, 53.1], [0.85, 4.27, 53.48], [3.03, 4.45, 50.95], [0.83, 8.98, 50.95], [2.99, 7.43, 50.94], [0.85, 7.5, 48.63], [3.01, 5.95, 48.63], [0.86, 4.39, 48.63], [3.03, 4.47, 46.31], [0.83, 8.98, 46.31], [2.99, 7.42, 46.31], [0.85, 7.5, 43.99], [3.01, 5.95, 43.99], [0.86, 4.39, 43.99], [3.03, 4.47, 41.67], [0.83, 8.98, 41.67], [2.99, 7.42, 41.67], [0.85, 7.5, 39.35], [3.01, 5.95, 39.35], [0.86, 4.39, 39.35], [3.02, 4.45, 37.07], [0.82, 8.99, 37.04], [2.99, 7.42, 37.05], [0.86, 7.51, 34.73], [3.0, 5.95, 34.77], [0.84, 4.41, 34.74], [2.94, 4.53, 32.38], [0.9, 9.02, 32.43], [3.06, 7.39, 32.43]], "relaxed_positions_A": [[2.31, 10.37, 7.0], [2.38, 4.96, 7.15], [3.85, 12.05, 7.85], [3.94, 3.3, 7.99], [0.33, 7.64, 8.05], [2.53, 1.57, 8.99], [1.75, 9.35, 9.08], [1.75, 6.02, 9.2], [0.17, 11.0, 9.9], [0.22, 4.33, 10.08], [4.12, 7.92, 11.98], [4.18, 1.18, 12.27], [2.62, 6.2, 12.83], [2.61, 2.86, 13.05], [1.81, 10.65, 13.09], [4.01, 4.59, 14.05], [0.4, 8.92, 14.1], [0.52, 0.13, 14.32], [1.97, 7.25, 14.88], [2.02, 1.86, 15.17], [2.17, 10.26, 16.97], [2.23, 4.88, 17.26], [3.68, 11.99, 17.82], [3.8, 3.2, 18.04], [0.18, 7.53, 18.08], [2.39, 1.47, 19.05], [1.59, 9.26, 19.09], [1.58, 5.93, 19.31], [0.02, 10.94, 19.87], [0.07, 4.2, 20.16], [4.12, 7.92, 21.96], [4.18, 1.18, 22.25], [2.62, 6.2, 22.81], [2.61, 2.86, 23.03], [1.81, 10.65, 23.08], [4.01, 4.59, 24.04], [0.4, 8.92, 24.08], [0.52, 0.13, 24.3], [1.97, 7.25, 24.86], [2.02, 1.86, 25.15], [2.41, 10.25, 27.25], [2.54, 4.79, 27.27], [3.89, 11.99, 27.72], [4.05, 3.09, 27.94], [0.48, 7.53, 28.42], [2.6, 1.43, 28.92], [1.92, 9.19, 29.47], [2.03, 5.92, 29.39], [0.53, 10.9, 30.49], [0.42, 4.17, 30.28], [0.72, 1.27, 53.14], [2.77, 11.82, 53.04], [0.62, 10.24, 53.43], [2.8, 10.43, 50.9], [0.71, 2.83, 50.89], [2.87, 1.29, 50.88], [0.73, 1.35, 48.58], [2.78, 11.93, 48.58], [0.63, 10.36, 48.58], [2.8, 10.44, 46.26], [0.71, 2.84, 46.26], [2.87, 1.27, 46.26], [0.73, 1.35, 43.94], [2.78, 11.93, 43.93], [0.63, 10.36, 43.94], [2.8, 10.44, 41.61], [0.71, 2.84, 41.61], [2.87, 1.27, 41.61], [0.73, 1.35, 39.29], [2.78, 11.93, 39.29], [0.63, 10.36, 39.29], [2.8, 10.44, 36.98], [0.71, 2.84, 36.98], [2.86, 1.28, 36.98], [0.73, 1.36, 34.64], [2.77, 11.93, 34.69], [0.63, 10.4, 34.69], [2.76, 10.52, 32.27], [0.73, 2.87, 32.47], [2.88, 1.29, 32.33], [0.67, 7.33, 53.14], [2.83, 5.76, 53.04], [0.68, 4.18, 53.43], [2.85, 4.37, 50.9], [0.66, 8.9, 50.89], [2.81, 7.35, 50.88], [0.67, 7.41, 48.58], [2.83, 5.87, 48.58], [0.69, 4.3, 48.58], [2.85, 4.38, 46.26], [0.65, 8.9, 46.26], [2.81, 7.33, 46.26], [0.67, 7.41, 43.94], [2.83, 5.87, 43.93], [0.69, 4.3, 43.94], [2.85, 4.38, 41.61], [0.65, 8.9, 41.61], [2.81, 7.33, 41.61], [0.67, 7.41, 39.29], [2.83, 5.87, 39.29], [0.69, 4.3, 39.29], [2.85, 4.38, 36.98], [0.65, 8.9, 36.99], [2.81, 7.34, 36.98], [0.67, 7.43, 34.64], [2.83, 5.87, 34.67], [0.68, 4.34, 34.69], [2.86, 4.45, 32.29], [0.64, 8.93, 32.46], [2.8, 7.36, 32.32]], "largest_force_eV_per_A": 0.069}, "notes_on_the_results": {"warnings": ["In the slab of ScPtSb, the elements' potentials have shifted from the bulk's by amounts that differ by 0.36 eV, and their mean places its edges.", "Alone, the slab of ScPtSb has states deep in its gap, as a face that isn't fully reconstructed does. Its bare levels, the dipole and the work may therefore be far from a real surface's, and so may the line-up where the crystals hardly bond.", "The joined cell has next to no gap in r²SCAN, so the offsets depend on how the states there are filled.", "The crystals have begun to react or mix, and the values include that. These atoms have lost at least half of their shortest bonds to their own crystal, and are bonded to the other: 1 Se of As₂Se₃ (from As to Sc)."]}, "run_times": ["structure search with the learned potential PET-MAD and D3 (110 atoms): 167 s on 16 vCPUs (AMD EPYC).", "r²SCAN+rVV10 potentials and edges of a bulk crystal in our DFT code, 2 runs (3 to 20 atoms): 5 to 7 s each on 16 vCPUs (AMD EPYC).", "HSE06 band edges of a bulk crystal in our DFT code, 2 runs (3 to 20 atoms): 10 to 35 s each on 16 vCPUs (AMD EPYC).", "r²SCAN+rVV10 relaxation of a slab in our DFT code, 3 runs (50 to 110 atoms): 70 to 1,514 s each on 16 vCPUs (AMD EPYC).", "r²SCAN+rVV10 single point of a slab in our DFT code, 3 runs (50 to 110 atoms): 44 to 195 s each on 16 vCPUs (AMD EPYC)."]}